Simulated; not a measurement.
{"formula": "Lu6CoBr10", "space_group": "P-1", "property": "magnetic ground state among collinear orders", "method": {"name": "r²SCAN+rVV10", "program": "dft", "known_error": "On insulators without a U in our tests, it told rightly whether a magnet has a net moment or is an antiferromagnet in 124 of 135, missed measured ordered moments by 0.4 μB on average, and gave an order to 9 of 22 that really have none. Its competing phases and elements may have used any of our builds. Put on one zero, their energies agreed within 0.13 meV per atom in nine of ten, but about one magnetic run in fifty ended in another state."}, "notes": ["The moments are spins alone, and a site's is that within a sphere whose radius is about 0.4 of its atom's shortest bond.", "A label such as Lu1 counts that element's sites, in the structure's order."], "caution": "Some of these results are doubtful; see the notes after them.", "structure": {"cell": {"a": 7.051, "b": 8.714, "c": 8.835, "alpha": 108.14, "beta": 97.22, "gamma": 105.37}, "sites": [["Lu", "2i", 0.0288, 0.7136, 0.9145], ["Lu", "2i", 0.1183, 0.0433, 0.7531], ["Lu", "2i", 0.3596, 0.1336, 0.1749], ["Co", "1a", 0, 0, 0], ["Br", "2i", 0.0878, 0.3755, 0.8202], ["Br", "2i", 0.2104, 0.7347, 0.6465], ["Br", "2i", 0.2646, 0.0912, 0.4681], ["Br", "2i", 0.3571, 0.462, 0.2779], ["Br", "2i", 0.4498, 0.8133, 0.0905]], "relaxed_in": "r²SCAN+rVV10", "starting_structure": "a guess, made by putting other elements into another crystal's structure, and relaxing or resizing it with learned potentials"}, "values": {"magnetic_order": "ferromagnetic", "kind_of_order_is_decided_in_this_method": false, "net_moment_μB_per_formula_unit": 1.0, "magnetisation_T": 0.024, "site_moments_μB": {"Lu1": 0.07, "Lu2": 0.04, "Lu3": 0.04, "Co": -0.26}, "list_of_orders": [{"order": "parallel spins", "energy_meV_per_magnetic_atom": 0}, {"order": "spins opposed in none of the Co–Co pairs at 7.05 Å, none at 8.71 Å and all at 8.84 Å", "energy_meV_per_magnetic_atom": 0.4}, {"order": "spins opposed in none of the Co–Co pairs at 7.05 Å, all at 8.71 Å and none at 8.84 Å", "energy_meV_per_magnetic_atom": 1.0}, {"order": "spins opposed in none of the Co–Co pairs at 7.05 Å, all at 8.71 Å and all at 8.84 Å", "energy_meV_per_magnetic_atom": 1.1}, {"order": "spins opposed in all of the Co–Co pairs at 7.05 Å, none at 8.71 Å and none at 8.84 Å", "energy_meV_per_magnetic_atom": 3.2}]}, "ground_state": {"method": "r²SCAN+rVV10", "program": "dft", "energy_above_hull_meV_per_atom": 7}, "notes_on_the_results": {"notes": ["By their coarse meshes of k-points, the list's energies can be several meV off.", "The magnetic order is undecided, since the lowest states are too close to rank with confidence. One of them has opposed spins and no net moment, and the values are for another. The opposed moments on Co are too small to count in the order's name, and over 0.5 μB they would make it ferrimagnetic.", "This is the lowest state found from 14 collinear starts. The list's distances and energies, per Co, are from rougher runs with fewer k-points, on the structure relaxed from parallel spins. With the full k-points, and relaxed only where that promised a gain, the best other state lies 0.2 meV per Co higher. Most of the moment lies outside the spheres of the atoms that count as magnetic, so these energies aren't couplings between those atoms' spins. The gap depends on the order: in r²SCAN+rVV10 and on the same k-points, another state, with opposed spins and no net moment, has a gap that is 0.12 eV wider. The list leaves out further states, from +3.5 up.", "In r²SCAN+rVV10, a gap as narrow as this crystal's is often half the real one, or less."]}}